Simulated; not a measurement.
{"formula": "LaPt3Sb", "space_group": "I4mm", "property": "plasma frequency and Fermi velocity", "method": {"name": "r²SCAN", "program": "The DFT code and BoltzTraP2 26.3.1", "known_error": "In our tests on 28 metals, its plasma frequencies missed the measured ones by 13% in the median and were mostly too high, most of all in the magnets Fe and FeSn, at 1.7 and 2.6 times the measured."}, "notes": ["BoltzTraP2 interpolated the bands from 180 irreducible k-points. The sums over the Fermi surface are at 300 K, without spin–orbit coupling. The plasma frequency is Drude's, unscreened. All electrons are taken to have one mean free path λ, which isn't calculated. Correlations that make electrons heavier are left out."], "caution": "The crystal's structure or ground state is in some doubt; see the notes after the results.", "values": {"plasma_frequency_eV": 3.54, "rms_fermi_velocity_1e5_m_per_s": 4.44, "resistivity_times_mean_free_path_1e-16_ohm_m2": 18.6, "lowest_plasma_frequency_eV": 3.47, "highest_plasma_frequency_eV": 3.69, "resistivity_times_mean_free_path_along_best_axis_1e-16_ohm_m2": 18.2, "resistivity_times_mean_free_path_along_worst_axis_1e-16_ohm_m2": 18.8}, "structure": {"cell": {"a": 4.22, "c": 11.795}, "sites": [["La", "2a", 0, 0, 0], ["Pt", "2a", 0, 0, 0.4294], ["Pt", "4b", 0, 0.5, 0.2773], ["Sb", "2a", 0, 0, 0.6461]], "relaxed_in": "r²SCAN", "starting_structure": "a guess, made by putting other elements into a known structure and scaling its cell"}, "ground_state": {"method": "r²SCAN", "program": "dft", "energy_above_hull_meV_per_atom": 78, "magnetic_order": "none"}, "notes_on_the_results": {"notes": ["The plasma frequency is 3.47 eV in the ab plane and 3.69 along c, with a root mean square of 3.54. On their own k-mesh, these sums have 0.51 states per eV and atom at the Fermi level.", "The resistivity times λ is 18.8 × 10⁻¹⁶ Ω m² in the ab plane and 18.2 along c, with a harmonic mean of 18.6.", "The remaining notes are on the crystal's structure and ground state.", "The crystal's relaxation moved far from the starting structure."]}, "run_times": {"this_property": ["r²SCAN single point with band energies, 3 runs (5 atoms, 400 k-points): from 11 s (bands at 87 k-points) to 26 s (bands at 320 k-points) on 4 vCPUs (AMD EPYC), summing to 57 s.", "BoltzTraP2, band interpolation and Boltzmann transport, 2 runs (5 atoms, 3 bands): 5 s (87 irreducible k-points) and 5 s (180 irreducible k-points) on 4 vCPUs (AMD EPYC).", "Together these used 4.5 vCPU-minutes."]}}